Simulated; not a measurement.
{"subject": "Diffusion of the Al vacancy along the coincidence interface of NiAl(110) with Si-terminated 3C-SiC(111)", "series": ["Vacancies, alone or with a guest, diffusing along the coincidence interface of NiAl(110) with Si-terminated 3C-SiC(111), in which the moving element changes", "Diffusion of the Al vacancy along interfaces of NiAl (CsCl type), in which the liner or cap changes"], "method": "Plane-wave PAW r²SCAN, at a cutoff of 480 eV, with no spin–orbit coupling, zero-point energy, tunnelling or entropy. The periodic cell has 232 sites and one defect, 8.1 Å from its images. Its size is fixed, as are the atoms at its second interface, 12.2 Å away through the NiAl and 10.3 Å on the other side. The perfect crystal's cell has 128 sites, and meshes that are about as dense. A learned potential proposed the defect's forms and the hops between them, some of several atoms at once, from 4.5 Å into the NiAl, where heights are negative, to 1.0 Å beyond the interface. An optimiser of ours then relaxed on r²SCAN's forces the forms that might be lowest, and the forms and saddles of the lowest routes, aiming at 0.03 eV/Å, on 3 k-points and with a Gaussian smearing of 0.25 eV. Those runs had no spin. Hops in which atoms pass from site to site in a ring round the cell, or that take an antisite about half its width from the rest of the defect, were left out. Each relaxed hop was traced from end to end, in steps that move no atom by more than about 1 Å, so a short one may have no points but its ends and its top. No frequencies were calculated. Each energy is a single point on 22 k-points, with a search for lower electronic states, extrapolated from a smearing of 0.15 eV. There the program solves a few k-points and interpolates to the rest, and the search's trials take a coarser mesh. The other methods are such single points on r²SCAN's deciding structures, on 22 k-points, scaled to their own volume of NiAl: PBEsol (390 eV, lengths × 0.9993) and RPBE (390 eV, lengths × 1.0186). Lengths, charges and moments are r²SCAN's. A route is a chain of hops that carries the defect on without end, at least partly along the named direction, and its migration barrier is its highest point over that defect's lowest form. Either element could hop into the vacancy, making antisites near it (up to three in the search's starts), so the defect is any such group that lacks one Al atom, and it travels whole. Routes that need a second vacancy are left out. The clean interface has the crystal's composition, and a strongly bound defect may mean that a real one doesn't. Each migration barrier counts from the lowest state in its own cell, so where the interface binds the mover it can have a higher one than the crystal and still carry more.", "known_errors": "In random cases without a gap, a second search, twice as hard and on another potential, changed the easiest direction's value by 0.03 eV on average (2% of the mean value), and by over 0.1 eV in 4 of 32, and the other direction's by 0.02 eV on average (1% of the mean value), and by over 0.1 eV in 3 of 32. In tests, mostly of metals' grain boundaries, a new search in a cell of about twice the area changed the easiest direction's value by 0.15 eV on average (8% of the mean value), and by over 0.1 eV in 7 of 12, and the other direction's by 0.13 eV on average (6% of the mean value), and by over 0.1 eV in 3 of 11. One ordered boundary or interface at 0 K isn't a real one, which is more disordered and has many routes. ", "lab_check": "This sort missed its lab check, of activation energies along wires' interfaces. Differences between liners or caps were off by 0.39 eV, or 128% of their measured size. Real liners and caps are often amorphous, and ours are crystals.", "clean_interface": {"method": "r²SCAN", "surface_cells_of_wire_and_partner": [10, 14], "angle_between_their_shortest_lattice_vectors_deg": 10.9, "wire_strain_percent": 0, "partner_principal_strains_percent": [1.4, -0.6], "wire_thickness_A": 12.2, "partner_thickness_A": 10.4, "wire_atoms_in_a_full_layer": 20, "wire_atoms_added_at_the_interface": 0, "wires_outer_layers": [{"atoms": 20, "spacing_from_the_partners_first_layer_A": 2.3}], "pairs_across_the_interface": {"Al-C": {"shortest_A": 3.08}, "Al-Si": {"shortest_A": 2.46, "within_2.78_A": {"pairs_per_nm2": 5.2, "mean_A": 2.58}}, "Ni-C": {"shortest_A": 2.21, "within_2.4_A": {"pairs_per_nm2": 0.9, "mean_A": 2.21}}, "Ni-Si": {"shortest_A": 2.33, "within_2.82_A": {"pairs_per_nm2": 11.2, "mean_A": 2.45}}}, "work_of_separation_J_m2": 3.04, "work_of_adhesion_against_a_perfect_face_J_m2": 3.04, "work_of_parting_one_layer_within_the_wire_J_m2": 3.46, "found_by": "learned potentials' searches over translations and the number of the wire's formula units, with the lowest forms relaxed in r²SCAN. The orientation and termination were chosen, and the interface was kept sharp."}, "in_the_perfect_crystal": [{"defect": "the Al vacancy", "searched": {"PET-MAD": {"starts": 131, "forms": 92, "paths": 48}, "r²SCAN": {"forms": 8, "paths": 1}}, "forms": [{"form": "A", "antisites": ["Ni on Al, 2.5 Å from the empty site"], "element_of_the_empty_site": "Ni", "emptiest_Ni_site_before_it_was_emptied": {"neighbours_A": {"Al": [2.48, 2.48, 2.48, 2.48, 2.48, 2.48, 2.48, 2.48], "Ni": [2.86, 2.86, 2.86, 2.86, 2.86, 2.86]}, "next_atom_beyond_those_A": 4.05, "Voronoi_volume_A3": 11.7}, "nearest_atom_to_that_site_now_A": 2.33, "over_the_lowest_form_eV": {"r²SCAN": 0.0}}, {"form": "B", "antisites": ["Ni on Al, 4.7 Å from the empty site"], "element_of_the_empty_site": "Ni", "emptiest_Ni_site_before_it_was_emptied": {"neighbours_A": {"Al": [2.48, 2.48, 2.48, 2.48, 2.48, 2.48, 2.48, 2.48], "Ni": [2.86, 2.86, 2.86, 2.86, 2.86, 2.86]}, "next_atom_beyond_those_A": 4.05, "Voronoi_volume_A3": 11.7}, "nearest_atom_to_that_site_now_A": 2.42, "over_the_lowest_form_eV": {"r²SCAN": 0.09}}, {"form": "C", "emptiest_Al_site_before_it_was_emptied": {"neighbours_A": {"Ni": [2.48, 2.48, 2.48, 2.48, 2.48, 2.48, 2.48, 2.48], "Al": [2.86, 2.86, 2.86, 2.86, 2.86, 2.86]}, "next_atom_beyond_those_A": 4.05, "Voronoi_volume_A3": 11.7}, "nearest_atom_to_that_site_now_A": 2.45, "over_the_lowest_form_eV": {"r²SCAN": 0.48}}, {"form": "D", "antisites": ["Al on Ni, 5.0 Å from the empty site", "Ni on Al, 2.5 Å from the empty site", "Ni on Al, 4.7 Å from the empty site"], "element_of_the_empty_site": "Ni", "emptiest_Ni_site_before_it_was_emptied": {"neighbours_A": {"Al": [2.48, 2.48, 2.48, 2.48, 2.48, 2.48, 2.48, 2.48], "Ni": [2.86, 2.86, 2.86, 2.86, 2.86, 2.86]}, "next_atom_beyond_those_A": 4.05, "Voronoi_volume_A3": 11.7}, "nearest_atom_to_that_site_now_A": 2.07, "over_the_lowest_form_eV": {"r²SCAN": 1.71}}, {"form": "E", "antisites": ["Al on Ni, 4.0 Å from the empty site", "Ni on Al, 2.5 Å from the empty site", "Ni on Al, 4.7 Å from the empty site"], "element_of_the_empty_site": "Ni", "emptiest_Ni_site_before_it_was_emptied": {"neighbours_A": {"Al": [2.48, 2.48, 2.48, 2.48, 2.48, 2.48, 2.48, 2.48], "Ni": [2.86, 2.86, 2.86, 2.86, 2.86, 2.86]}, "next_atom_beyond_those_A": 4.05, "Voronoi_volume_A3": 11.7}, "nearest_atom_to_that_site_now_A": 2.27, "over_the_lowest_form_eV": {"r²SCAN": 1.79}}, {"form": "F", "antisites": ["Al on Ni, 4.0 Å from the empty site", "Ni on Al, 2.5 Å from the empty site", "Ni on Al, 4.7 Å from the empty site"], "element_of_the_empty_site": "Ni", "emptiest_Ni_site_before_it_was_emptied": {"neighbours_A": {"Al": [2.48, 2.48, 2.48, 2.48, 2.48, 2.48, 2.48, 2.48], "Ni": [2.86, 2.86, 2.86, 2.86, 2.86, 2.86]}, "next_atom_beyond_those_A": 4.05, "Voronoi_volume_A3": 11.7}, "nearest_atom_to_that_site_now_A": 2.23, "over_the_lowest_form_eV": {"r²SCAN": 1.84}}, {"form": "G", "antisites": ["Al on Ni, 5.0 Å from the empty site", "Ni on Al, 4.7 Å from the empty site", "Ni on Al, 4.7 Å from the empty site"], "element_of_the_empty_site": "Ni", "emptiest_Ni_site_before_it_was_emptied": {"neighbours_A": {"Al": [2.48, 2.48, 2.48, 2.48, 2.48, 2.48, 2.48, 2.48], "Ni": [2.86, 2.86, 2.86, 2.86, 2.86, 2.86]}, "next_atom_beyond_those_A": 4.05, "Voronoi_volume_A3": 11.7}, "nearest_atom_to_that_site_now_A": 2.18, "over_the_lowest_form_eV": {"r²SCAN": 1.9}}, {"form": "H", "antisites": ["Al on Ni, 4.0 Å from the empty site", "Ni on Al, 4.7 Å from the empty site", "Ni on Al, 4.7 Å from the empty site"], "element_of_the_empty_site": "Ni", "emptiest_Ni_site_before_it_was_emptied": {"neighbours_A": {"Al": [2.48, 2.48, 2.48, 2.48, 2.48, 2.48, 2.48, 2.48], "Ni": [2.86, 2.86, 2.86, 2.86, 2.86, 2.86]}, "next_atom_beyond_those_A": 4.05, "Voronoi_volume_A3": 11.7}, "nearest_atom_to_that_site_now_A": 2.38, "over_the_lowest_form_eV": {"r²SCAN": 1.95}}], "main_hops": [{"hop": 1, "between_forms": ["C", "C"], "atoms_that_move_A": [["Al", 2.81]], "Al_at_the_top": {"neighbours_A": {"Ni": [2.29, 2.29, 2.29, 2.29]}, "next_atom_beyond_those_A": 3.16, "Voronoi_volume_A3": 15.6, "Bader_charge_e": 1.86}, "top_over_its_two_ends_eV": {"r²SCAN": [1.51, 1.51]}, "top_over_the_lowest_form_eV": {"r²SCAN": 1.99}}], "lowest_route_in_any_direction": {"hops_in_a_repeat": 1, "repeat_A": 2.86, "highest_hop": 1, "migration_barrier_eV": {"r²SCAN": 1.99, "PBEsol": 1.91, "RPBE": 1.65}}}], "at_the_interface": [{"defect": "the Al vacancy", "searched": {"PET-MAD": {"starts": 804, "forms": 271, "paths": 195}, "r²SCAN": {"forms": 17, "paths": 10, "further_tops_looked_at": 4}}, "forms": [{"form": "A", "antisites": ["Ni on Al, 4.8 Å from the empty site"], "element_of_the_empty_site": "Ni", "emptiest_Ni_site_before_it_was_emptied": {"height_A": -0.95, "neighbours_A": {"Al": [2.43, 2.46, 2.47, 2.6, 2.61, 2.66], "Si": [2.59, 2.6], "Ni": [2.81, 2.81]}, "next_atom_beyond_those_A": 3.06, "Voronoi_volume_A3": 13.1}, "nearest_atom_to_that_site_now_A": 2.3, "over_the_lowest_form_eV": {"r²SCAN": 0.0}}, {"form": "B", "antisites": ["Ni on Al, 4.8 Å from the empty site"], "element_of_the_empty_site": "Ni", "emptiest_Ni_site_before_it_was_emptied": {"height_A": -0.42, "neighbours_A": {"C": [2.21], "Si": [2.42, 2.42, 2.43], "Al": [2.53, 2.55, 2.6, 2.65], "Ni": [2.83, 2.88]}, "next_atom_beyond_those_A": 3.02, "Voronoi_volume_A3": 13.0}, "nearest_atom_to_that_site_now_A": 2.15, "over_the_lowest_form_eV": {"r²SCAN": 0.1}}, {"form": "C", "antisites": ["Ni on Al, 2.5 Å from the empty site"], "element_of_the_empty_site": "Ni", "emptiest_Ni_site_before_it_was_emptied": {"height_A": -0.95, "neighbours_A": {"Al": [2.43, 2.46, 2.47, 2.6, 2.61, 2.66], "Si": [2.59, 2.6], "Ni": [2.81, 2.81]}, "next_atom_beyond_those_A": 3.06, "Voronoi_volume_A3": 13.1}, "nearest_atom_to_that_site_now_A": 2.22, "over_the_lowest_form_eV": {"r²SCAN": 0.12}}, {"form": "D", "antisites": ["Ni on Al, 4.9 Å from the empty site"], "element_of_the_empty_site": "Ni", "emptiest_Ni_site_before_it_was_emptied": {"height_A": -0.42, "neighbours_A": {"C": [2.21], "Si": [2.42, 2.42, 2.43], "Al": [2.53, 2.55, 2.6, 2.65], "Ni": [2.83, 2.88]}, "next_atom_beyond_those_A": 3.02, "Voronoi_volume_A3": 13.0}, "nearest_atom_to_that_site_now_A": 2.15, "over_the_lowest_form_eV": {"r²SCAN": 0.17}}, {"form": "E", "antisites": ["Ni on Al, 2.5 Å from the empty site"], "element_of_the_empty_site": "Ni", "emptiest_Ni_site_before_it_was_emptied": {"height_A": -3.26, "neighbours_A": {"Al": [2.44, 2.44, 2.46, 2.47, 2.47, 2.47, 2.48, 2.51], "Ni": [2.78, 2.83, 2.86, 2.88, 2.9, 3.06]}, "next_atom_beyond_those_A": 3.94, "Voronoi_volume_A3": 11.6}, "nearest_atom_to_that_site_now_A": 2.22, "over_the_lowest_form_eV": {"r²SCAN": 0.21}}, {"form": "F", "antisites": ["Ni on Al, 2.5 Å from the empty site"], "element_of_the_empty_site": "Ni", "emptiest_Ni_site_before_it_was_emptied": {"height_A": -3.26, "neighbours_A": {"Al": [2.44, 2.44, 2.45, 2.47, 2.47, 2.48, 2.48, 2.52], "Ni": [2.79, 2.83, 2.84, 2.84, 2.86, 3.13]}, "next_atom_beyond_those_A": 3.92, "Voronoi_volume_A3": 11.6}, "nearest_atom_to_that_site_now_A": 2.23, "over_the_lowest_form_eV": {"r²SCAN": 0.33}}, {"form": "G", "antisites": ["Ni on Al, 2.5 Å from the empty site"], "element_of_the_empty_site": "Ni", "emptiest_Ni_site_before_it_was_emptied": {"height_A": -3.19, "neighbours_A": {"Al": [2.42, 2.47, 2.47, 2.48, 2.49, 2.49, 2.5, 2.5], "Ni": [2.81, 2.83, 2.85, 2.88, 2.91, 3.04]}, "next_atom_beyond_those_A": 4.0, "Voronoi_volume_A3": 11.8}, "nearest_atom_to_that_site_now_A": 2.18, "over_the_lowest_form_eV": {"r²SCAN": 0.34}}, {"form": "H", "emptiest_Al_site_before_it_was_emptied": {"height_A": -1.24, "neighbours_A": {"Ni": [2.46, 2.47, 2.48, 2.48, 2.49, 2.55], "Al": [2.77, 2.81, 2.82, 2.83], "Si": [2.79, 3.01]}, "next_atom_beyond_those_A": 3.21, "Voronoi_volume_A3": 13.2}, "nearest_atom_to_that_site_now_A": 2.4, "over_the_lowest_form_eV": {"r²SCAN": 0.46}}, {"form": "I", "emptiest_Al_site_before_it_was_emptied": {"height_A": -1.25, "neighbours_A": {"Ni": [2.39, 2.41, 2.43, 2.45, 2.47, 2.54], "Al": [2.8, 2.83, 2.83, 2.89], "Si": [2.87, 3.04, 3.06]}, "next_atom_beyond_those_A": 3.44, "Voronoi_volume_A3": 13.0}, "nearest_atom_to_that_site_now_A": 2.36, "over_the_lowest_form_eV": {"r²SCAN": 0.5}}, {"form": "J", "emptiest_Al_site_before_it_was_emptied": {"height_A": -1.24, "neighbours_A": {"Ni": [2.34, 2.36, 2.47, 2.47, 2.61, 2.65], "Al": [2.78, 2.8, 2.84, 2.84], "Si": [2.81, 2.83]}, "next_atom_beyond_those_A": 3.08, "Voronoi_volume_A3": 13.0}, "nearest_atom_to_that_site_now_A": 2.37, "over_the_lowest_form_eV": {"r²SCAN": 0.61}}, {"form": "K", "emptiest_Al_site_before_it_was_emptied": {"height_A": -1.23, "neighbours_A": {"Ni": [2.43, 2.45, 2.45, 2.5, 2.52, 2.53], "Si": [2.67], "Al": [2.77, 2.79, 2.83, 2.9]}, "next_atom_beyond_those_A": 3.1, "Voronoi_volume_A3": 13.0}, "nearest_atom_to_that_site_now_A": 2.4, "over_the_lowest_form_eV": {"r²SCAN": 0.65}}, {"form": "L", "emptiest_Al_site_before_it_was_emptied": {"height_A": -1.24, "neighbours_A": {"Ni": [2.42, 2.43, 2.46, 2.47, 2.51, 2.59], "Si": [2.58], "Al": [2.78, 2.84, 2.86, 2.88]}, "next_atom_beyond_those_A": 3.18, "Voronoi_volume_A3": 13.1}, "nearest_atom_to_that_site_now_A": 2.35, "over_the_lowest_form_eV": {"r²SCAN": 0.78}}, {"form": "M", "emptiest_Al_site_before_it_was_emptied": {"height_A": -1.21, "neighbours_A": {"Ni": [2.36, 2.38, 2.46, 2.49, 2.5, 2.58], "Si": [2.8, 2.9], "Al": [2.81, 2.82, 2.89, 2.93]}, "next_atom_beyond_those_A": 3.21, "Voronoi_volume_A3": 13.1}, "nearest_atom_to_that_site_now_A": 2.32, "over_the_lowest_form_eV": {"r²SCAN": 0.88}}, {"form": "N", "emptiest_Al_site_before_it_was_emptied": {"height_A": -1.21, "neighbours_A": {"Ni": [2.38, 2.43, 2.49, 2.49, 2.53, 2.53], "Si": [2.67, 3.04], "Al": [2.8, 2.82, 2.9, 2.93], "C": [3.11]}, "next_atom_beyond_those_A": 3.48, "Voronoi_volume_A3": 13.2}, "nearest_atom_to_that_site_now_A": 2.41, "over_the_lowest_form_eV": {"r²SCAN": 0.9}}, {"form": "O", "emptiest_Al_site_before_it_was_emptied": {"height_A": -3.16, "neighbours_A": {"Ni": [2.49, 2.49, 2.5, 2.5, 2.51, 2.52, 2.53, 2.6], "Al": [2.78, 2.78, 2.8, 2.87, 2.9, 2.92]}, "next_atom_beyond_those_A": 3.97, "Voronoi_volume_A3": 12.0}, "nearest_atom_to_that_site_now_A": 2.44, "over_the_lowest_form_eV": {"r²SCAN": 1.12}}], "main_hops": [{"hop": 1, "between_forms": ["H", "I"], "atoms_that_move_A": [["Al", 2.74]], "Al_at_the_top": {"height_A": -1.3, "neighbours_A": {"Ni": [2.25, 2.31, 2.34], "Si": [2.49]}, "next_atom_beyond_those_A": 2.96, "Voronoi_volume_A3": 16.9, "Bader_charge_e": 1.78}, "top_over_its_two_ends_eV": {"r²SCAN": [1.03, 0.98]}, "top_over_the_lowest_form_eV": {"r²SCAN": 1.48}}, {"hop": 2, "between_forms": ["N", "K"], "atoms_that_move_A": [["Al", 2.73]], "Al_at_the_top": {"height_A": -1.17, "neighbours_A": {"Ni": [2.26, 2.32, 2.35], "Si": [2.54]}, "next_atom_beyond_those_A": 2.92, "Voronoi_volume_A3": 17.0, "Bader_charge_e": 1.77}, "top_over_its_two_ends_eV": {"r²SCAN": [0.58, 0.84]}, "top_over_the_lowest_form_eV": {"r²SCAN": 1.49}}, {"hop": 3, "between_forms": ["J", "L"], "atoms_that_move_A": [["Al", 2.67]], "Al_at_the_top": {"height_A": -1.23, "neighbours_A": {"Ni": [2.29, 2.3, 2.3]}, "next_atom_beyond_those_A": 2.64, "Voronoi_volume_A3": 16.6, "Bader_charge_e": 1.83}, "top_over_its_two_ends_eV": {"r²SCAN": [0.97, 0.79]}, "top_over_the_lowest_form_eV": {"r²SCAN": 1.57}}, {"hop": 4, "between_forms": ["O", "I"], "atoms_that_move_A": [["Al", 2.72]], "Al_at_the_top": {"height_A": -1.9, "neighbours_A": {"Ni": [2.32, 2.33, 2.34, 2.39]}, "next_atom_beyond_those_A": 2.89, "Voronoi_volume_A3": 16.7, "Bader_charge_e": 1.78}, "top_over_its_two_ends_eV": {"r²SCAN": [0.54, 1.16]}, "top_over_the_lowest_form_eV": {"r²SCAN": 1.66}}, {"hop": 5, "between_forms": ["M", "I"], "atoms_that_move_A": [["Al", 2.77]], "Al_at_the_top": {"height_A": -1.21, "neighbours_A": {"Ni": [2.26, 2.27, 2.27], "Si": [2.55]}, "next_atom_beyond_those_A": 2.93, "Voronoi_volume_A3": 16.6, "Bader_charge_e": 1.82}, "top_over_its_two_ends_eV": {"r²SCAN": [0.86, 1.23]}, "top_over_the_lowest_form_eV": {"r²SCAN": 1.74}}, {"hop": 6, "between_forms": ["O", "L"], "atoms_that_move_A": [["Al", 2.58]], "Al_at_the_top": {"height_A": -2.03, "neighbours_A": {"Ni": [2.31, 2.33, 2.37, 2.37]}, "next_atom_beyond_those_A": 2.81, "Voronoi_volume_A3": 16.2, "Bader_charge_e": 1.77}, "top_over_its_two_ends_eV": {"r²SCAN": [0.67, 1.01]}, "top_over_the_lowest_form_eV": {"r²SCAN": 1.79}}, {"hop": 7, "between_forms": ["M", "N"], "atoms_that_move_A": [["Al", 2.83]], "Al_at_the_top": {"height_A": -1.12, "neighbours_A": {"Ni": [2.25, 2.26, 2.3]}, "next_atom_beyond_those_A": 2.65, "Voronoi_volume_A3": 16.8, "Bader_charge_e": 1.87}, "top_over_its_two_ends_eV": {"r²SCAN": [1.08, 1.06]}, "top_over_the_lowest_form_eV": {"r²SCAN": 1.96}}], "lowest_route_along_[001]": {"hops_in_a_repeat": 5, "repeat_A": {"[001]": 14.32, "[1-10]": 0.0}, "highest_hop": 7, "migration_barrier_eV": {"r²SCAN": 1.96, "PBEsol": 1.87, "RPBE": 1.69}}, "lowest_route_along_[1-10]": {"hops_in_a_repeat": 6, "repeat_A": {"[001]": 0.0, "[1-10]": 8.1}, "highest_hop": 6, "migration_barrier_eV": {"r²SCAN": 1.79, "PBEsol": 1.65, "RPBE": 1.5}}}], "result": {"in the perfect crystal": {"migration_barrier_eV": {"r²SCAN": 1.99, "PBEsol": 1.91, "RPBE": 1.65}}, "along [001]": {"migration_barrier_eV": {"r²SCAN": 1.96, "PBEsol": 1.87, "RPBE": 1.69}}, "along [1-10]": {"migration_barrier_eV": {"r²SCAN": 1.79, "PBEsol": 1.65, "RPBE": 1.5}}, "segregation_energy_eV_negative_if_bound": {"r²SCAN": -0.56, "PBEsol": -0.42, "RPBE": -0.44}, "easiest_top_over_the_lowest_state_in_the_perfect_crystal_eV": {"r²SCAN": 1.23, "PBEsol": 1.23, "RPBE": 1.07}, "easiest_direction_less_the_perfect_crystal_eV": {"r²SCAN": -0.2, "PBEsol": -0.26, "RPBE": -0.14}, "agreement": "The methods agree on the sign. In r²SCAN, PBEsol and RPBE the migration barrier is lower along the interface. They span 0.12 eV, or 46% of the largest.", "with_the_segregation_energy_counted": {"about": "That difference plus the segregation energy is the change in the activation energy of the flux that this defect carries, while it's dilute and in equilibrium with the perfect crystal. A strongly bound one soon fills its sites, and then gains less. Another defect may carry more.", "easiest_direction_less_the_perfect_crystal_eV": {"r²SCAN": -0.76, "PBEsol": -0.68, "RPBE": -0.58}, "agreement": "The methods agree on the sign. In r²SCAN, PBEsol and RPBE that flux has a lower activation energy along the interface. They span 0.18 eV, or 24% of the largest."}, "log10_rates": {"about": "The common logarithm of (kT/h) exp(−E/kT), per second, with that migration barrier as E. The prefactor is assumed, and entropies and correlation are left out, so it may be off by a few powers of ten. It's for a defect that is already there.", "at_100_C": {"easiest direction": {"r²SCAN": -11.3, "PBEsol": -9.4, "RPBE": -7.4, "spread": 3.9}, "perfect crystal": {"r²SCAN": -14.0, "PBEsol": -12.9, "RPBE": -9.4, "spread": 4.6}}, "at_400_C": {"easiest direction": {"r²SCAN": -0.3, "PBEsol": 0.8, "RPBE": 1.9, "spread": 2.2}, "perfect crystal": {"r²SCAN": -1.8, "PBEsol": -1.2, "RPBE": 0.8, "spread": 2.6}}}}, "structures": {"of": "the Al vacancy, at the interface, relaxed in r²SCAN", "cell_A": [[0.0, 8.0993, 0.0], [-14.3177, 0.0, 0.0], [-0.8607, 0.5559, 22.5271]], "interface_at_z_A": 11.26, "symbols": "Ni Ni Ni Ni Ni Ni Ni Ni Ni Ni Si Si Si Si Si Si Si Si Si Si Si Si Si Si C C C C C C C C C C C C C C Al Al Al Al Al Al Al Al Al Al Ni Ni Ni Ni Ni Ni Ni Ni Ni Ni Ni Ni Ni Ni Ni Ni Ni Ni Ni Ni Ni Ni Ni Ni Ni Ni Ni Ni Ni Ni Ni Ni Ni Ni Ni Ni Ni Ni Ni Ni Ni Ni Ni Ni Ni Ni Ni Ni Ni Ni Si Si Si Si Si Si Si Si Si Si Si Si Si Si C C C C C C C C C C C C C C Si Si Si Si Si Si Si Si Si Si Si Si Si Si C C C C C C C C C C C C C C Si Si Si Si Si Si Si Si Si Si Si Si Si Si C C C C C C C C C C C C C C Al Al Al Al Al Al Al Al Al Al Al Al Al Al Al Al Al Al Al Al Al Al Al Al Al Al Al Al Al Al Al Al Al Al Al Al Al Al Al Al Al Al Al Al Al Al Al Al Al", "lowest_form_A": [[3.3, -7.8, 0.06], [3.07, -3.89, 0.06], [5.9, -7.74, 0.18], [5.03, -3.13, 22.41], [8.5, -7.68, 0.1], [8.68, -3.48, 0.05], [10.6, -7.08, 22.41], [11.54, -3.57, 0.05], [-0.55, -7.27, 22.4], [0.19, -3.8, 0.05], [12.34, -2.33, 19.96], [1.07, -2.9, 19.98], [4.13, -3.46, 20.0], [7.25, -4.01, 20.0], [10.3, -4.6, 19.94], [13.34, -5.19, 19.94], [2.07, -5.78, 19.99], [5.16, -6.37, 20.08], [8.26, -6.94, 20.05], [11.32, -7.52, 19.98], [0.05, 0.02, 19.97], [3.09, -0.55, 20.0], [6.19, -1.16, 19.96], [9.28, -1.75, 19.97], [-0.62, -3.47, 20.56], [2.45, -4.05, 20.63], [5.53, -4.59, 20.65], [8.61, -5.18, 20.53], [11.64, -5.78, 20.58], [0.36, -6.33, 20.63], [3.43, -6.91, 20.68], [6.54, -7.54, 20.73], [9.64, 0.0, 20.66], [12.68, -0.56, 20.57], [1.4, -1.14, 20.51], [4.49, -1.73, 20.64], [7.57, -2.28, 20.61], [10.65, -2.88, 20.56], [3.6, -5.19, 22.38], [4.56, -1.76, 0.01], [6.37, -5.08, 22.5], [7.32, -1.6, 0.0], [9.15, -5.04, 22.47], [9.3, -0.97, 22.52], [12.08, -5.1, 22.45], [12.23, -1.12, 22.46], [0.71, -5.25, 22.44], [0.87, -1.23, 22.45], [3.04, -5.78, 1.98], [3.07, -1.71, 1.94], [5.85, -5.72, 1.98], [5.89, -1.65, 2.04], [8.67, -5.65, 1.95], [8.71, -1.6, 2.02], [11.54, -5.68, 1.9], [11.62, -1.64, 1.93], [0.13, -5.74, 1.93], [0.21, -1.68, 1.87], [3.0, -3.72, 4.01], [2.98, -7.73, 4.02], [5.86, -3.7, 4.03], [5.86, -7.74, 4.12], [8.72, -3.67, 3.99], [8.74, -7.76, 4.05], [11.6, -3.68, 3.97], [11.61, -7.77, 3.92], [0.14, -3.71, 3.99], [0.14, -7.72, 3.89], [2.96, -1.66, 6.09], [2.96, -5.72, 6.06], [5.85, -1.66, 6.09], [5.86, -5.74, 6.11], [8.74, -1.68, 6.03], [8.78, -5.75, 6.14], [11.62, -1.7, 5.99], [11.56, -5.72, 6.11], [0.12, -1.7, 6.06], [0.1, -5.72, 6.04], [2.92, -7.71, 8.06], [2.91, -3.69, 8.12], [5.88, -7.75, 8.04], [5.88, -3.73, 8.13], [8.83, -7.78, 8.03], [8.76, -3.69, 8.01], [11.61, -7.83, 8.02], [10.16, -3.93, 10.09], [0.08, -7.72, 8.02], [11.59, -3.68, 7.92], [2.78, -5.74, 10.05], [3.05, -1.55, 10.15], [5.8, -5.82, 10.1], [5.93, -1.63, 10.06], [8.71, -5.92, 10.36], [8.85, -1.74, 10.02], [11.63, -5.96, 10.78], [11.58, -1.8, 10.06], [-0.04, -5.65, 10.09], [0.05, -3.73, 8.04], [3.12, -0.67, 12.4], [6.17, -1.22, 12.38], [9.22, -1.77, 12.32], [12.26, -2.3, 12.32], [1.1, -2.93, 12.43], [4.13, -3.49, 12.51], [7.19, -4.09, 12.49], [10.23, -4.62, 12.35], [13.39, -5.24, 12.37], [2.14, -5.8, 12.34], [5.2, -6.37, 12.38], [8.24, -6.94, 12.45], [11.3, -7.54, 12.49], [0.08, -0.03, 12.43], [4.49, -1.76, 13.12], [7.55, -2.33, 13.07], [10.6, -2.89, 13.02], [13.66, -3.47, 12.99], [2.44, -4.09, 13.1], [5.5, -4.66, 13.11], [8.57, -5.22, 13.1], [11.64, -5.77, 13.02], [0.43, -6.38, 13.04], [3.48, -6.99, 13.01], [6.54, -7.56, 13.04], [9.59, -0.03, 13.04], [12.68, -0.59, 13.04], [1.42, -1.19, 13.08], [1.42, -1.18, 14.96], [4.49, -1.75, 14.98], [7.55, -2.33, 14.95], [10.61, -2.9, 14.92], [13.67, -3.48, 14.91], [2.44, -4.07, 14.97], [5.5, -4.65, 14.99], [8.57, -5.22, 14.98], [11.64, -5.79, 14.93], [0.4, -6.37, 14.93], [3.47, -6.97, 14.93], [6.53, -7.54, 14.95], [9.59, -0.02, 14.94], [12.67, -0.6, 14.94], [2.79, -2.32, 15.59], [5.86, -2.9, 15.6], [8.92, -3.47, 15.57], [11.98, -4.05, 15.54], [0.72, -4.63, 15.56], [3.8, -5.23, 15.6], [6.87, -5.8, 15.61], [9.94, -6.38, 15.57], [13.0, -6.94, 15.54], [1.77, -7.53, 15.56], [4.84, 0.0, 15.59], [7.9, -0.58, 15.58], [10.96, -1.16, 15.56], [-0.29, -1.74, 15.56], [-0.28, -1.74, 17.46], [2.78, -2.32, 17.48], [5.85, -2.9, 17.48], [8.92, -3.47, 17.46], [11.98, -4.04, 17.43], [0.72, -4.62, 17.45], [3.8, -5.22, 17.5], [6.88, -5.8, 17.51], [9.94, -6.37, 17.47], [13.0, -6.94, 17.44], [1.76, -7.52, 17.46], [4.83, 0.01, 17.48], [7.9, -0.58, 17.47], [10.97, -1.16, 17.45], [1.08, -2.9, 18.08], [4.15, -3.47, 18.11], [7.22, -4.04, 18.1], [10.29, -4.62, 18.05], [13.34, -5.2, 18.05], [2.09, -5.78, 18.1], [5.17, -6.36, 18.16], [8.24, -6.95, 18.12], [11.3, -7.52, 18.08], [0.05, 0.02, 18.07], [3.13, -0.57, 18.1], [6.2, -1.15, 18.09], [9.27, -1.72, 18.08], [12.33, -2.31, 18.06], [4.47, -3.72, 2.0], [4.47, -7.76, 2.1], [7.26, -3.67, 2.0], [7.28, -7.71, 2.12], [10.13, -3.65, 1.99], [10.13, -7.68, 1.95], [13.03, -3.69, 1.96], [13.03, -7.73, 1.85], [1.61, -3.73, 1.99], [1.62, -7.78, 1.92], [4.42, -1.68, 4.06], [4.44, -5.72, 4.06], [7.28, -1.67, 4.06], [7.31, -5.71, 4.07], [10.18, -1.66, 3.99], [10.15, -5.72, 4.01], [13.06, -1.66, 3.95], [12.99, -5.73, 3.98], [1.57, -1.68, 4.0], [1.56, -5.73, 4.0], [4.39, -7.75, 6.08], [4.42, -3.7, 6.08], [7.33, -7.74, 6.07], [7.29, -3.72, 6.06], [10.2, -7.76, 6.01], [10.15, -3.71, 5.98], [13.02, -7.75, 5.96], [13.02, -3.72, 5.98], [1.52, -7.75, 6.0], [1.55, -3.7, 6.04], [4.39, -5.71, 8.11], [4.41, -1.68, 8.1], [7.35, -5.75, 8.15], [7.32, -1.69, 8.06], [10.21, -5.7, 8.31], [10.19, -1.73, 8.04], [12.95, -5.76, 8.1], [13.04, -1.7, 8.1], [1.48, -5.71, 8.06], [1.51, -1.66, 8.12], [4.4, -3.7, 10.07], [4.43, -7.74, 10.05], [7.4, -3.72, 10.05], [7.34, -7.83, 10.06], [10.19, -7.85, 10.08], [12.75, -3.81, 10.01], [13.04, -7.9, 10.1], [1.45, -3.61, 10.07], [1.47, -7.8, 10.07]], "top_of_the_easiest_route_A": [[3.3, -7.8, 0.06], [3.07, -3.89, 0.06], [5.9, -7.74, 0.18], [5.03, -3.13, 22.41], [8.5, -7.68, 0.1], [8.68, -3.48, 0.05], [10.6, -7.08, 22.41], [11.54, -3.57, 0.05], [-0.55, -7.27, 22.4], [0.19, -3.8, 0.05], [12.34, -2.33, 19.96], [1.07, -2.9, 19.98], [4.13, -3.46, 20.0], [7.25, -4.01, 20.0], [10.3, -4.6, 19.94], [13.34, -5.19, 19.94], [2.07, -5.78, 19.99], [5.16, -6.37, 20.08], [8.26, -6.94, 20.05], [11.32, -7.52, 19.98], [0.05, 0.02, 19.97], [3.09, -0.55, 20.0], [6.19, -1.16, 19.96], [9.28, -1.75, 19.97], [-0.62, -3.47, 20.56], [2.45, -4.05, 20.63], [5.53, -4.59, 20.65], [8.61, -5.18, 20.53], [11.64, -5.78, 20.58], [0.36, -6.33, 20.63], [3.43, -6.91, 20.68], [6.54, -7.54, 20.73], [9.64, 0.0, 20.66], [12.68, -0.56, 20.57], [1.4, -1.14, 20.51], [4.49, -1.73, 20.64], [7.57, -2.28, 20.61], [10.65, -2.88, 20.56], [3.6, -5.19, 22.38], [4.56, -1.76, 0.01], [6.37, -5.08, 22.5], [7.32, -1.6, 0.0], [9.15, -5.04, 22.47], [9.3, -0.97, 22.52], [12.08, -5.1, 22.45], [12.23, -1.12, 22.46], [0.71, -5.25, 22.44], [0.87, -1.23, 22.45], [3.06, -5.8, 1.96], [3.08, -1.74, 1.94], [5.86, -5.75, 1.98], [5.9, -1.67, 2.03], [8.68, -5.68, 1.94], [8.73, -1.62, 2.03], [11.54, -5.7, 1.89], [11.63, -1.66, 1.94], [0.14, -5.76, 1.92], [0.22, -1.7, 1.87], [3.03, -3.77, 3.98], [3.01, -7.78, 4.03], [5.88, -3.75, 4.01], [5.88, -7.81, 4.12], [8.75, -3.73, 4.01], [8.77, -7.82, 4.03], [11.62, -3.73, 3.98], [11.64, -7.82, 3.92], [0.17, -3.76, 3.96], [0.16, -7.77, 3.9], [2.98, -1.76, 6.11], [3.0, -5.81, 6.01], [5.87, -1.75, 6.1], [5.9, -5.84, 6.08], [8.79, -1.77, 6.04], [8.8, -5.84, 6.09], [11.68, -1.78, 6.01], [11.65, -5.81, 6.07], [0.19, -1.79, 6.04], [0.16, -5.82, 5.98], [2.99, -7.85, 8.04], [3.0, -3.89, 7.96], [5.9, -7.84, 8.03], [5.88, -3.82, 8.09], [8.86, -7.88, 8.02], [8.81, -3.83, 8.07], [11.7, -7.96, 7.96], [11.7, -3.78, 7.98], [0.18, -7.88, 8.06], [0.13, -3.9, 7.92], [2.83, -5.85, 10.03], [3.39, -1.62, 10.42], [5.81, -5.84, 10.07], [6.0, -1.66, 10.08], [8.82, -5.92, 10.2], [8.89, -1.78, 10.02], [11.58, -5.84, 10.86], [11.69, -1.85, 10.04], [0.11, -5.83, 10.14], [-0.08, -1.6, 10.52], [3.1, -0.61, 12.48], [6.14, -1.19, 12.39], [9.18, -1.75, 12.33], [12.26, -2.29, 12.33], [0.97, -2.81, 12.37], [4.06, -3.41, 12.45], [7.15, -4.04, 12.48], [10.21, -4.65, 12.48], [13.36, -5.22, 12.4], [2.08, -5.79, 12.28], [5.16, -6.33, 12.37], [8.22, -6.92, 12.41], [11.27, -7.54, 12.5], [0.03, -0.08, 12.45], [4.47, -1.72, 13.15], [7.51, -2.3, 13.09], [10.57, -2.88, 13.02], [13.62, -3.47, 13.03], [2.35, -4.02, 12.98], [5.44, -4.6, 13.07], [8.52, -5.2, 13.11], [11.62, -5.78, 13.05], [0.38, -6.39, 13.01], [3.45, -6.93, 13.03], [6.51, -7.52, 13.03], [9.56, -0.01, 13.04], [12.63, -0.59, 13.09], [1.41, -1.15, 13.14], [1.4, -1.16, 15.0], [4.47, -1.73, 15.0], [7.52, -2.3, 14.96], [10.58, -2.89, 14.93], [13.65, -3.47, 14.93], [2.39, -4.04, 14.92], [5.46, -4.62, 14.97], [8.54, -5.2, 14.99], [11.62, -5.78, 14.96], [0.38, -6.37, 14.93], [3.44, -6.93, 14.93], [6.5, -7.52, 14.94], [9.56, -0.01, 14.94], [12.64, -0.58, 14.97], [2.76, -2.32, 15.6], [5.83, -2.88, 15.6], [8.89, -3.46, 15.58], [11.95, -4.04, 15.55], [0.7, -4.62, 15.55], [3.76, -5.19, 15.58], [6.83, -5.78, 15.6], [9.91, -6.36, 15.57], [12.99, -6.94, 15.56], [1.74, -7.5, 15.58], [4.81, 0.03, 15.59], [7.87, -0.56, 15.58], [10.93, -1.15, 15.57], [-0.31, -1.74, 15.58], [-0.3, -1.73, 17.47], [2.77, -2.32, 17.48], [5.84, -2.89, 17.48], [8.9, -3.46, 17.46], [11.97, -4.04, 17.44], [0.72, -4.62, 17.44], [3.78, -5.2, 17.49], [6.85, -5.78, 17.5], [9.92, -6.36, 17.47], [12.99, -6.93, 17.45], [1.74, -7.51, 17.47], [4.81, 0.02, 17.48], [7.88, -0.56, 17.47], [10.95, -1.15, 17.46], [1.07, -2.89, 18.08], [4.14, -3.46, 18.11], [7.21, -4.03, 18.1], [10.28, -4.61, 18.05], [13.33, -5.19, 18.05], [2.08, -5.77, 18.1], [5.15, -6.35, 18.16], [8.22, -6.94, 18.12], [11.29, -7.51, 18.08], [0.04, 0.02, 18.07], [3.12, -0.56, 18.1], [6.18, -1.14, 18.09], [9.25, -1.71, 18.08], [12.32, -2.3, 18.07], [4.49, -3.74, 1.98], [4.48, -7.79, 2.1], [7.28, -3.69, 2.0], [7.29, -7.74, 2.12], [10.14, -3.67, 1.99], [10.15, -7.71, 1.95], [13.04, -3.71, 1.96], [13.04, -7.75, 1.84], [1.62, -3.76, 1.98], [1.63, -7.8, 1.91], [4.43, -1.74, 4.06], [4.47, -5.78, 4.04], [7.31, -1.73, 4.07], [7.33, -5.76, 4.05], [10.21, -1.72, 4.0], [10.19, -5.77, 4.0], [13.1, -1.71, 3.96], [13.03, -5.78, 3.95], [1.6, -1.72, 3.99], [1.59, -5.78, 3.96], [4.42, -7.84, 6.06], [4.46, -3.78, 6.03], [7.36, -7.84, 6.06], [7.33, -3.8, 6.06], [10.24, -7.84, 5.99], [10.2, -3.8, 6.01], [13.1, -7.85, 5.96], [13.07, -3.79, 5.95], [1.57, -7.85, 6.02], [1.59, -3.78, 5.99], [4.42, -5.84, 8.06], [4.39, -1.79, 8.13], [7.37, -5.83, 8.12], [7.36, -1.79, 8.07], [10.27, -5.86, 8.14], [10.26, -1.81, 8.02], [13.05, -5.87, 8.09], [13.19, -1.81, 8.1], [1.54, -5.84, 8.06], [4.37, -3.81, 9.99], [4.49, -7.76, 10.04], [7.35, -3.77, 10.04], [7.39, -7.85, 10.04], [10.26, -3.82, 10.01], [10.27, -7.89, 10.03], [13.15, -3.8, 10.02], [12.97, -7.77, 10.03], [1.57, -2.57, 9.23], [1.64, -7.98, 10.05]]}, "run_times": ["search for forms and paths on the learned potential PET-MAD (231 atoms): 7,717 s on 16 vCPUs (AMD EPYC).", "r²SCAN relaxations of forms, paths and saddles in the DFT code, 31 runs (127 to 231 atoms): 129 to 2,606 s each on 8 vCPUs (AMD EPYC, Intel Xeon).", "search for forms and paths on the learned potential PET-MAD, 7 runs (127 to 231 atoms): 5 to 911 s each on 8 vCPUs (AMD EPYC, Intel Xeon).", "r²SCAN single point, with a search for lower electronic states, in the DFT code, 22 runs (231 atoms): 45 to 88 s each on one H100.", "PBEsol stresses of the perfect crystal, for its lattice, in the DFT code (2 atoms): 5 s on 16 vCPUs (AMD EPYC).", "PBEsol single point, with a search for lower electronic states, in the DFT code, 3 runs (231 atoms): 22 to 27 s each on one H100.", "RPBE stresses of the perfect crystal, for its lattice, in the DFT code (2 atoms): 7 s on 16 vCPUs (AMD EPYC).", "RPBE single point, with a search for lower electronic states, in the DFT code, 3 runs (231 atoms): 24 to 26 s each on one H100.", "r²SCAN single point, with a search for lower electronic states, in the DFT code, 11 runs (127 to 232 atoms): 32 to 51 s each on one H200.", "PBEsol single point, with a search for lower electronic states, in the DFT code, 4 runs (127 to 232 atoms): 16 to 26 s each on one H200.", "RPBE single point, with a search for lower electronic states, in the DFT code, 4 runs (127 to 232 atoms): 18 to 23 s each on one H200."]}